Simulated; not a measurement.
{"film": "amorphous In–La oxide (In:La = 5:1)", "defect": "an oxygen vacancy", "series": "Oxygen vacancies in amorphous In–La oxide (In:La = 5:1), from site to site", "method": "Plane-wave PAW DFT in our DFT code, at the one k-point (¼, ¼, ¼) and at the film's own fixed lattice. r²SCAN found the structures, with the middle of a smooth cutoff at 330 eV in the searches and then at 540 eV. HSE06, DD-PBE0 and HISS are single points at those structures, at 510 eV. DD-PBE0 has 1/ε∞ = 0.245 of exact exchange, by the film's calculated ε∞, and HISS is a double range-separated hybrid. An even number of electrons was relaxed without spin, and then tested for a lower magnetic state in r²SCAN, but in the hybrids only at saddles with a narrow gap. \"HSE06, relaxed\" is no single point, but has each structure converged again in HSE06. At each charge DFT relaxed starting structures about the site, and for a full shell that stayed there a learned potential proposed more. The lowest form at the site was taken, which needn't be the lowest in the cell. Where hops were searched, it then settled, step by step, into any lower minimum that it reaches with its electrons kept, either over less than 0.2 eV or, if that minimum is no hop away, by a way no higher than its lowest hop. Values are for the settled form unless they say otherwise. A vacancy lies at that O site of the perfect film which is left over when all O are matched to those by the least movement, so it can move while trapped electrons stay on some of the same metals. An ionised one often settles at another site, and its main level then includes that move. Annealing, which wasn't done, would let an ionised one find lower sites and the glass close up further about it, and so raise its levels. Where no other start held two electrons, some moved metals or an O by 1 to 3 Å to make room for them, and how fast such a form arises is unknown. A hop moves an O or H by over 1.5 Å to another site, or changes what an H is bonded to. It keeps any trapped electrons at every minimum and saddle on its way, and in r²SCAN has a barrier back of at least 0.15 eV. Its barrier is r²SCAN's highest saddle over the start, with no zero-point energy or correction for images. Where it has several, those within 0.1 eV of that one were tested too, and some lower ones, as where its prefactor is large. Its rate adds the waiting time over any of them that lengthens the wait by a quarter or more in some method. An untested one may still be the slowest. A rate is along that one way, and counts no time in any minimum but the start. A hop's end may fall further. A single hop may be undone, so these aren't the activation energies of diffusion. Climbing-image nudged elastic bands (NEBs) ran towards the likeliest neighbouring minima. A saddle was sought at each hump, and any that converged was relaxed down both sides, until saddles, or NEBs with no hump, joined the two ends, or a few rounds had run. The lowest hops found are given, with each sort of end in turn. Rates are from harmonic transition-state theory with quantum modes and no thermal expansion, times Skodje and Truhlar's tunnelling factor for a parabolic barrier. A prefactor is one saddle's rate divided by exp(−barrier/kT), so it includes the zero-point energy, which the barrier leaves out. Every method's rate has r²SCAN's prefactor, in which any other mode within 15 cm⁻¹ of zero counts as 15. The modes are the whole cell's, at the lower cutoff. Structures and charges are r²SCAN's. A metal counts as bonded to O and to H within 2.65 and 2.45 Å for In and 3.2 and 2.9 Å for La. A bond to O is broken or made if it passes that by 0.15 Å on both sides. Coordinates are in Å from the O, the vacant site, the H or the middle of two H.", "film's_making": "The film is modelled by 6 cubic and periodic cells of 150 atoms, with no surface and no hydrogen of their own. They're fully oxidised (In at +3, La at +3), so no cation dopes them, and they have no carriers. A learned potential cooled each from a melt, at 30 K/ps from 1,900 to 700 K, at no pressure. Its cations began mixed at random, and cells so small can't show whether they would separate. r²SCAN relaxed the cells to zero pressure, though a cube keeps a shear stress, mostly of 1 to 2 GPa, and aged them: it put a vacancy (neutral, and +2) or a proton at each O, or a hydride beside each metal atom, relaxed, undid that and relaxed again, and kept forms that were over 0.04 eV lower with no O–O or metal–metal bond. A wider search can still find lower ones. A sputtered or ALD film isn't made so, and its structure may differ.", "known_errors": "A random sample of defects was repeated, across some tens of amorphous oxides of In or Sn with various other cations. At the same structures, 55 r²SCAN barriers differed in VASP by 0.04 eV (root mean square; 5% of their mean). Against the RPA at the same structures, 227 barriers differed by 14% of their mean in r²SCAN, 8% in HSE06, 7% in DD-PBE0 and 18% in HISS (root mean squares). On average r²SCAN's were 7% lower, and HISS's 7% higher. The following tests are of the same methods in amorphous In–Ga–Zn oxides, and not in this film. At 34 sites r²SCAN's search was repeated with twice the effort and another seed. Of their 50 lowest barriers, 37 stayed within 0.05 eV. The rest moved by a median of 24%, and three several-fold, mostly as the defect began in another form. At the full cutoff and with opposite finite differences, 12 hops' r²SCAN prefactors moved by 0.08 of a decade (root mean square; 20%), but the harmonic approximation itself wasn't tested. Converged again in cells eight times as large, in r²SCAN at the lower cutoff, 61 barriers moved by 0.10 eV (root mean square; 12% of their mean), and most where the defect rearranges the film widely. Nine more had saddles whose filled level lay over r²SCAN's conduction edge or within 0.3 eV of it, and at least four of those ionised. Even with their electrons kept at the defect, the nine fell by 25% on average (17% in HSE06 at those structures), and two by over 75%. ", "lab_check": "Nothing that this method gives for defects in this film has been checked against measurements. Against six measured amorphous oxides with Sn or Mg, HSE06's gaps were on average 31% too narrow, and HISS's and DD-PBE0's 12 and 15% off (root mean squares). What follows is of the same method in oxides of In, Ga and Zn alone. We found no measured barrier or rate that is known to be this defect's, so these values are unchecked. Models of films' anneals and transistors' drift that were built on like calculations have missed their tests against measurements.", "cell": {"atoms": "In50 La10 O90", "side_Å": 12.73, "film's_density_g/cm³": 6.82}, "site": "cell 6, site 114 (In3La), an O that was chosen at random, apart from its cell's others, but its defect then led to a lower form of the cell, in which it needn't be a typical one", "charges": [{"charge": "+2", "start": {"vacant_O_site_in_the_perfect_film,_which_isn't_the_chosen_one": {"its_metals_(and_how_many_O_each_has)": "In at 2.15 Å (6 O), In at 2.28 Å (6 O), In at 2.28 Å (6 O), In at 2.38 Å (6 O), La at 2.89 Å (8 O)", "Bader_charge_e": -1.31, "electron's_potential_energy_over_the_mean_at_O_eV": 0.53}}, "search": "32 relaxations at neighbouring places, 73 NEBs and 80 saddles", "hops": [{"hop": "the vacancy moves", "saddles_on_the_way": 4, "at_the_highest": "a rearrangement on the way", "film's_change": {"furthest_move": "O by 1.54 Å", "move_over_0.5_Å": "6 O and 1 In", "bonds_broken": "6 In–O and 1 La–O", "bonds_made": "6 In–O and 1 La–O"}, "saddle": {"its_unstable_mode_moves_most": "O", "moving_O's_metals": "In at 2.06 Å (5 O), In at 2.06 Å (5 O), La at 2.42 Å (9 O)", "atoms_within_3.5_Å_of_the_moving_O_xyz": "O 0.00 0.00 0.00; In 1.28 -0.37 1.56; In -0.95 -1.81 -0.22; La 0.29 2.30 -0.69; O -1.89 1.22 -1.21; In 1.25 -0.50 -2.34; O 0.78 -2.52 0.70; O 1.86 1.69 1.16; O -0.64 -1.55 -2.33; O 2.31 1.04 -1.41; In -2.66 0.88 0.81; O -1.33 2.06 2.03; O -2.98 -1.09 -0.33; O 0.14 -0.39 3.28", "imaginary_wavenumber_cm⁻¹": 114}, "end": {"metals_about_the_emptied_site": "In3La"}, "end_over_the_start_eV": {"r²SCAN": 0.19, "HSE06": 0.35, "DD-PBE0": 0.35, "HISS": 0.54, "HSE06, relaxed": 0.32}, "barrier's_range_across_methods": {"eV": 0.21, "percent_of_their_mean": 40}, "zero-point_change_eV": -0.03, "other_saddles_that_slow_it": [{"over_r²SCAN's_highest_eV": {"r²SCAN": -0.1, "HSE06": -0.05, "DD-PBE0": -0.05, "HISS": -0.01}, "imaginary_wavenumber_cm⁻¹": 123, "zero-point_change_eV": -0.05, "prefactor_THz": {"100 °C": 150.0, "250 °C": 130.0, "400 °C": 130.0}}, {"over_r²SCAN's_highest_eV": {"r²SCAN": -0.17, "HSE06": -0.24, "DD-PBE0": -0.24, "HISS": -0.33}, "imaginary_wavenumber_cm⁻¹": 67, "zero-point_change_eV": 0.0, "prefactor_THz": {"100 °C": 2.8, "250 °C": 2.8, "400 °C": 2.8}}, {"over_r²SCAN's_highest_eV": {"r²SCAN": -0.21, "HSE06": -0.21, "DD-PBE0": -0.21, "HISS": -0.25}, "imaginary_wavenumber_cm⁻¹": 63, "zero-point_change_eV": -0.02, "prefactor_THz": {"100 °C": 12.0, "250 °C": 12.0, "400 °C": 11.0}}], "rates": {"100 °C": {"prefactor_THz": 130.0, "log10_of_the_rate_per_second": {"r²SCAN": 8.3, "HSE06": 7.1, "DD-PBE0": 7.2, "HISS": 5.4}, "range_in_decades": 2.9}, "250 °C": {"prefactor_THz": 120.0, "log10_of_the_rate_per_second": {"r²SCAN": 9.7, "HSE06": 9.0, "DD-PBE0": 9.0, "HISS": 7.8}, "range_in_decades": 1.9}, "400 °C": {"prefactor_THz": 120.0, "log10_of_the_rate_per_second": {"r²SCAN": 10.3, "HSE06": 9.9, "DD-PBE0": 9.9, "HISS": 9.0}, "range_in_decades": 1.3}}, "notes": ["At the saddle, relaxing in HSE06 led to another structure, with a move of 1.2 Å, so that has no value.", "Its rates count the other saddles given too, while the barrier and the prefactor beside them are those of r²SCAN's highest alone. A height over it is from single points at both saddles, as the search left them, with spin tested only at a narrow gap."]}, {"hop": "the vacancy moves", "saddles_on_the_way": 3, "film's_change": {"furthest_move": "O by 2.33 Å", "move_over_0.5_Å": "4 O and 1 In", "bonds_broken": "4 In–O and 3 La–O", "bonds_made": "5 In–O and 1 La–O"}, "saddle": {"its_unstable_mode_moves_most": "O", "moving_O's_metals": "In at 2.01 Å (5 O), In at 2.18 Å (6 O), La at 2.41 Å (7 O)", "atoms_within_3.5_Å_of_the_moving_O_xyz": "O 0.00 0.00 0.00; In 0.02 -0.86 -1.82; In -0.08 -0.53 2.11; La -1.10 2.14 0.12; O 0.61 1.58 1.82; O -0.52 0.97 -2.84; In -2.20 -2.11 0.40; O -0.36 -2.85 1.10; O -2.21 -0.89 1.99; O -1.91 -1.82 -1.66; O -3.04 0.91 -0.43; La 2.89 1.48 0.93; O 1.66 -1.55 2.55; O 3.40 -0.46 -0.31", "imaginary_wavenumber_cm⁻¹": 81}, "end": {"metals_about_the_emptied_site": "InLa3"}, "end_over_the_start_eV": {"r²SCAN": 0.56, "HSE06": 0.67, "DD-PBE0": 0.67, "HISS": 0.86, "HSE06, relaxed": 0.66}, "barrier_eV": {"HSE06": 0.83, "DD-PBE0": 0.82, "HISS": 1.02, "HSE06, relaxed": 0.8}, "barrier's_range_across_methods": {"eV": 0.31, "percent_of_their_mean": 37}, "zero-point_change_eV": -0.05, "rates": {"100 °C": {"prefactor_THz": 280.0, "log10_of_the_rate_per_second": {"r²SCAN": 4.8, "HSE06": 3.3, "DD-PBE0": 3.3, "HISS": 0.6, "HSE06, relaxed": 3.6}, "range_in_decades": 4.1}, "250 °C": {"prefactor_THz": 250.0, "log10_of_the_rate_per_second": {"r²SCAN": 7.5, "HSE06": 6.4, "DD-PBE0": 6.5, "HISS": 4.5, "HSE06, relaxed": 6.7}, "range_in_decades": 3.0}, "400 °C": {"prefactor_THz": 230.0, "log10_of_the_rate_per_second": {"r²SCAN": 9.0, "HSE06": 8.2, "DD-PBE0": 8.2, "HISS": 6.7, "HSE06, relaxed": 8.4}, "range_in_decades": 2.3}}}, {"hop": "the vacancy moves", "saddles_on_the_way": 3, "film's_change": {"furthest_move": "O by 2.43 Å", "move_over_0.5_Å": "9 O, 3 In and 1 La", "bonds_broken": "12 In–O and 2 La–O", "bonds_made": "11 In–O and 2 La–O"}, "saddle": {"its_unstable_mode_moves_most": "O", "moving_O's_metals": "In at 2.11 Å (5 O), La at 2.46 Å (8 O), La at 2.53 Å (9 O)", "atoms_within_3.5_Å_of_the_moving_O_xyz": "O 0.00 0.00 0.00; In 0.80 0.95 -1.70; La -0.14 -2.21 1.09; La -0.53 2.18 1.17; In -2.04 -0.68 -1.66; O -0.26 -0.64 -2.70; O -2.34 -1.78 0.03; O -0.07 2.72 -1.12; O -2.77 1.01 1.44; O 0.74 1.26 2.96; O 2.86 0.27 -1.73; In 3.12 -1.34 -0.44", "imaginary_wavenumber_cm⁻¹": 73}, "end": {"metals_about_the_emptied_site": "In2La"}, "end_over_the_start_eV": {"r²SCAN": 0.48, "HSE06": 0.57, "DD-PBE0": 0.57, "HISS": 0.66, "HSE06, relaxed": 0.56}, "barrier_eV": {"HSE06": 0.98, "DD-PBE0": 0.98, "HISS": 1.08, "HSE06, relaxed": 0.95}, "barrier's_range_across_methods": {"eV": 0.19, "percent_of_their_mean": 20}, "zero-point_change_eV": -0.02, "rates": {"100 °C": {"prefactor_THz": 38.0, "log10_of_the_rate_per_second": {"r²SCAN": 1.5, "HSE06": 0.3, "DD-PBE0": 0.3, "HISS": -1.1, "HSE06, relaxed": 0.7}, "range_in_decades": 2.6}, "250 °C": {"prefactor_THz": 39.0, "log10_of_the_rate_per_second": {"r²SCAN": 5.0, "HSE06": 4.1, "DD-PBE0": 4.1, "HISS": 3.1, "HSE06, relaxed": 4.4}, "range_in_decades": 1.8}, "400 °C": {"prefactor_THz": 39.0, "log10_of_the_rate_per_second": {"r²SCAN": 6.9, "HSE06": 6.2, "DD-PBE0": 6.2, "HISS": 5.5, "HSE06, relaxed": 6.5}, "range_in_decades": 1.4}}}]}, {"charge": "0", "start": {"vacant_O_site_in_the_perfect_film": {"its_metals_(and_how_many_O_each_has)": "In at 2.16 Å (5 O), In at 2.23 Å (6 O), In at 2.24 Å (5 O), La at 2.44 Å (8 O)", "Bader_charge_e": -1.33, "electron's_potential_energy_over_the_mean_at_O_eV": 0.33}, "trapped_electrons": {"of_the_highest_filled_level": "In with 3 O has 26% (and gains 0.85 e)"}}, "search": "11 relaxations at neighbouring places, 9 NEBs and 11 saddles", "ionising": "It can give electrons to the conduction band. In r²SCAN the lowest such way found has its top 0.09 eV over the start. That is only an upper bound, and has no rate, since the band lies well over its true edge at this k-point.", "hops": "None with a converged saddle and its electrons trapped all the way was found within about 3.5 eV, which doesn't show that there is none.", "notes": ["The search went on past any minimum in which its electrons stayed on the same two metals, or in the same lone pair of a Sn, Sb or Ge, and counted that as its own site."]}], "note_on_the_runs": "A run of rough relaxations has up to four, with the time of all and the steps of the longest.", "run_times": ["rough r²SCAN relaxations of a search, in our DFT code, 17 runs (149 atoms): 112 to 1,477 s each on 4 vCPUs (AMD EPYC, Intel Xeon).", "rough r²SCAN bands, with their saddles and descents, in our DFT code, 82 runs (149 atoms): 110 to 6,280 s each on 4 vCPUs (AMD EPYC, Intel Xeon).", "r²SCAN saddle search and single point, in our DFT code, 4 runs (149 atoms): 196 to 546 s each on 8 vCPUs (AMD EPYC, Intel Xeon).", "single points in HSE06, DD-PBE0, HISS, with the search for lower states, in our DFT code, 6 runs (149 atoms): 36 to 57 s each on one H100.", "HSE06 saddle search and single point, in our DFT code, 3 runs (149 atoms): 30 to 82 s each on one H100.", "r²SCAN relaxation and single point, in our DFT code, 3 runs (149 atoms): 315 to 363 s each on 8 vCPUs (Intel Xeon).", "HSE06 relaxation and single point, in our DFT code, 3 runs (149 atoms): 23 to 34 s each on one H100.", "the whole cell's rough r²SCAN force constants, by finite differences, in our DFT code, 7 runs (149 atoms): 126 to 177 s each on one H100.", "single points in r²SCAN, HSE06, DD-PBE0, HISS, with the search for lower states, in our DFT code, 4 runs (149 atoms): 38 to 59 s each on one H100."]}